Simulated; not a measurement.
{"formula": "Cm(BF4)3", "space_group": "P6_3/m", "property": "effective masses", "method": {"name": "r²SCAN without spin–orbit coupling or phonons, as the bare bands' conductivity masses, averaged over each edge's carriers at 300 K", "program": "The DFT code and BoltzTraP2 26.3.1"}, "notes": ["A carrier's mass is the harmonic mean over directions.", "The distance to the next band is the least at one k-point, among the states within 0.1 eV of the edge.", "A density-of-states mass is that of one band with both spins which would hold as many carriers.", "The moments are held in their order, which a real crystal may have lost at 300 K. Another order, even of nearly the same energy, can halve or double a heavy mass.", "Values are capped at 50 mₑ. A heavier mass is only rough, and the interpolation's noise can make it far too light.", "In reality an actinide's 5f bands are much changed by spin–orbit coupling and by correlation, which are left out, so the figures for any edge that is made of them are only a rough guide.", "The remaining notes are on the crystal's structure and ground state.", "Nearly all the compounds of Cm from which the hull is built are copies of like elements' compounds, so a missing competing phase is likelier than usual.", "The gap of a halide in r²SCAN is typically 25 to 35% too narrow, by our tests.", "With spin–orbit coupling a gap in r²SCAN is usually too narrow, so it needn't be nearer the real one than the gap without.", "r²SCAN can choose the wrong magnetic order, or give one to a crystal that really has none."], "caution": "Some of these results are doubtful; see the notes after them.", "structure": {"cell": {"a": 9.004, "c": 5.773}, "sites": [["Cm", "2c", "1/3", "2/3", 0.25], ["B", "6h", 0.3835, 0.0925, 0.25], ["F", "6h", 0.0276, 0.4715, 0.25], ["F", "6h", 0.2133, 0.0154, 0.25], ["F", "12i", 0.2001, 0.742, 0.5522]], "relaxed_in": "r²SCAN", "starting_structure": "a guess, made by putting other elements into another crystal's structure, with its cell estimated from like compounds, by learned potentials and a fit to DFT's volumes"}, "values": {"electron_mass_mₑ": "over 50", "electron_masses_by_direction_mₑ": {"in the ab plane": "over 50", "along c": "over 50"}, "electron_density_of_states_mass_mₑ": 27, "effective_density_of_conduction_states_at_300_K_per_cm3": 3.6e+21, "conduction_bottom_at": "Γ", "distance_to_the_next_conduction_band_of_its_spin_eV": 0.0, "distance_to_the_conduction_bottom_of_the_other_spin_eV": 2.86, "hole_mass_mₑ": "over 50", "hole_masses_by_direction_mₑ": {"in the ab plane": "over 50", "along c": 41}, "hole_density_of_states_mass_mₑ": 38, "effective_density_of_valence_states_at_300_K_per_cm3": 5.9e+21, "valence_top_at": "A", "distance_to_the_next_valence_band_of_its_spin_eV": 0.0, "distance_to_the_valence_top_of_the_other_spin_eV": 0.96}, "ground_state": {"method": "r²SCAN", "program": "dft", "energy_above_hull_meV_per_atom": 0, "magnetic_order": "ferromagnetic", "kind_of_order_is_decided_in_this_method": false}, "notes_on_the_results": {"notes": ["Electrons, whose edge lies at Γ: 1400 mₑ in the ab plane and 270 along c, with a harmonic mean of 590. Their density-of-states mass, that of one band with both spins which would hold as many carriers as all their valleys do, is 27.4 mₑ. At the edge's own wavevector, the next band of its spin lies 0.02 eV higher. Among the states within 0.1 eV of the edge, that vertical distance falls to zero. The other spin's edge lies about 2.86 eV higher.", "Holes, whose edge lies at A: 330 mₑ in the ab plane and 41.0 along c, with a harmonic mean of 98. Their density-of-states mass, that of one band with both spins which would hold as many carriers as all their valleys do, is 38.2 mₑ. Four bands of one spin meet at the edge, to within 5 meV. The other spin's edge lies about 0.96 eV lower.", "The remaining notes are on the crystal's structure and ground state.", "The magnetic order is undecided, since the lowest states are too close to rank with confidence."], "on_the_method": {"known_error": "We have no test on magnets or on bands as narrow as its electrons' and holes', whose masses depend strongly on the functional, and whose real carriers often hop as small polarons."}}, "run_times": {"this_property": ["r²SCAN single point with band energies, 5 runs (32 atoms, 112 k-points, spin-polarised): from 14 s (bands at 1 k-point) to 3.9 min (bands at 320 k-points) on 16 vCPUs, summing to 9.9 min.", "BoltzTraP2, band interpolation and Boltzmann transport (32 atoms, 28 bands, 20 irreducible k-points): 8 s on 4 vCPUs (AMD EPYC).", "Together these used 2.6 vCPU-hours."]}}